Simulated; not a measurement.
{"formula": "Zr3Mn2Ni", "space_group": "P4/mmm", "property": "orbital make-up of the electronic states", "method": {"name": "r²SCAN, with Löwdin's projections of the states", "program": "our DFT code", "known_error": "In our tests on 61 crystals, our DFT code and VASP agreed within 0.05 eV on a centre and 1 point on a share nine times in ten, but another choice of orbitals often changes a share by 10 to 60% of itself, and typically moves a centre by 0.1 eV, or by 0.3 for an early metal's d and 0.7 for a metal's p."}, "notes": ["Our DFT code projects the states on free atoms' orbitals, made orthogonal by Löwdin's method, and our own script averages over energy, so counts and shares are approximate.", "A shell's centre is the mean energy of the middle 80% of its filled states, over all its element's atoms, and its marks are the means around their 10% and 90% points. Its count includes its share of the bonds, so a formally empty shell has one too.", "Energies are from the Fermi level, and states are counted down to −12 eV, or −17 for Zr 4d. A shell may have gaps between its marks, so its centre is a mean and needn't be a level. Weight in a distant band can pull a mark far out, and the centre too.", "Densities of states are of both spins, and are converged to about 5%, except beside narrow peaks and in dips. Those at the Fermi level are averaged over about 0.1 eV, so beside a steep edge they take in its tail.", "The rest of the states lies in shells that aren't named, such as most elements' outer s, or in no orbital, as between the atoms. Most metals' empty p shells aren't projected on, so their neighbours' counts and shares take in part of that weight.", "The remaining notes are on the crystal's structure and ground state.", "r²SCAN can give a metal moments that are too large, or that the real one lacks, and can choose the wrong order.", "r²SCAN's large moments on Mn made several metals' volumes over 5% too large in our tests."], "caution": "The crystal's structure or ground state is in some doubt; see the notes after the results.", "structure": {"cell": {"a": 3.086, "c": 11.335}, "sites": [["Zr", "1a", 0, 0, 0], ["Zr", "2g", 0, 0, 0.3499], ["Mn", "2h", 0.5, 0.5, 0.1768], ["Ni", "1d", 0.5, 0.5, 0.5]], "relaxed_in": "r²SCAN", "starting_structure": "a guess, made by putting other elements into a known structure and scaling its cell"}, "values": {"filled_shells": {"Zr 4d": {"electrons_per_atom": 3.3, "centre_eV": -1.82, "lower_mark_eV": -3.8, "upper_mark_eV": -0.3}, "Mn 3d": {"electrons_per_atom": 5.6, "centre_eV": -2.48, "lower_mark_eV": -3.5, "upper_mark_eV": -0.8}, "Ni 3d": {"electrons_per_atom": 8.8, "centre_eV": -2.25, "lower_mark_eV": -3.2, "upper_mark_eV": -1.0}}, "states_at_the_fermi_level_per_eV_per_atom": 0.61, "mean_states_per_eV_per_atom_in_ranges_from_the_fermi_level": {"−1.5 to 0 eV": 1.06, "−0.3 to 0 eV": 0.88, "0 to 0.3 eV": 0.58, "0 to 1.5 eV": 0.9}, "shares_at_the_fermi_level_percent": {"Zr 4d": 52, "Mn 3d": 15, "Ni 3d": 14, "the rest": 20}, "states_at_the_fermi_level_per_eV_per_atom_of_its_element": {"Zr 4d": 0.63, "Mn 3d": 0.27, "Ni 3d": 0.5}}, "ground_state": {"method": "r²SCAN", "program": "our DFT code", "energy_above_hull_meV_per_atom": 109, "magnetic_order": "antiferromagnetic", "kind_of_order_is_decided_in_this_method": false}, "notes_on_the_results": {"notes": ["Within 1.5 eV of the Fermi level the density of states, per eV and atom and averaged over about 0.1 eV, is highest (1.61) at the upper end of that range. Within 1.5 eV of the Fermi level it is lowest (0.56) at +0.15 eV.", "The remaining notes are on the crystal's structure and ground state.", "The crystal's relaxation moved far from the starting structure.", "The magnetic order is undecided, since the lowest states are too close to rank with confidence."]}, "run_times": {"this_property": ["Our DFT code, r²SCAN single point with density of states (12 atoms, 432 k-points, 1,323-point k-mesh for the density of states, spin-polarised): 38 s on 16 vCPUs (AMD EPYC)."]}}